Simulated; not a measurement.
{"formula": "Sc6PoO12", "space_group": "R-3", "property": "orbital make-up of the electronic states", "method": {"name": "r²SCAN, with Löwdin's projections of the states", "program": "our DFT code", "known_error": "In our tests on 61 crystals, our DFT code and VASP agreed within 0.05 eV on a centre and 1 point on a share nine times in ten, but another choice of orbitals often changes a share by 10 to 60% of itself, and typically moves a centre by 0.1 eV, or by 0.3 for an early metal's d and 0.7 for a metal's p."}, "notes": ["Our DFT code projects the states on free atoms' orbitals, made orthogonal by Löwdin's method, and our own script averages over energy, so counts and shares are approximate.", "A shell's centre is the mean energy of the middle 80% of its filled states, over all its element's atoms, and its marks are the means around their 10% and 90% points. Its count includes its share of the bonds, so a formally empty shell has one too.", "What a shell has below the lowest energy that is counted, as in the 2s bands of N, O and F, is left out, so its count can be short.", "Energies are from the valence-band top, and states are counted down to −12 eV. A shell may have gaps between its marks, so its centre is a mean and needn't be a level. Weight in a distant band can pull a mark far out, and the centre too.", "The shares of the highest filled and the lowest empty state are means over any states that are degenerate with them. Those within 0.3 eV can differ, since a flatter band nearby can outweigh that state.", "The rest of the states lies in shells that aren't named, such as most elements' outer s, or in no orbital, as between the atoms. Most metals' empty p shells aren't projected on, so their neighbours' counts and shares take in part of that weight.", "The d shell of Sc is wide enough to take in part of the neighbours' states, so its weight in the filled states can be too high.", "These states are calculated without spin–orbit coupling, which would split Po 6p.", "The remaining notes are on the crystal's structure and ground state.", "Nearly all the compounds of Po from which the hull is built are copies of like elements' compounds, so a missing competing phase is likelier than usual."], "caution": "The crystal's structure or ground state is in some doubt; see the notes after the results.", "values": {"filled_shells": {"Sc 3d": {"electrons_per_atom": 1.2, "centre_eV": -2.29, "lower_mark_eV": -3.8, "upper_mark_eV": -0.9}, "Po 6p": {"electrons_per_atom": 1.3, "centre_eV": -4.85, "lower_mark_eV": -5.1, "upper_mark_eV": -3.2}, "O 2p": {"electrons_per_atom": 5.0, "centre_eV": -1.88, "lower_mark_eV": -3.9, "upper_mark_eV": -0.5}}, "shares_within_0.3_eV_of_the_valence_band_top_percent": {"O 2p": 95, "Sc 3d": 3, "the rest": 2}, "shares_within_0.3_eV_of_the_conduction_band_bottom_percent": {"O 2p": 58, "Sc 3d": 10, "the rest": 32}, "shares_of_the_highest_filled_state_percent": {"O 2p": 97, "Sc 3d": 1, "the rest": 1}, "shares_of_the_lowest_empty_state_percent": {"O 2p": 55, "Sc 3d": 8, "the rest": 37}}, "structure": {"cell": {"a": 9.371, "c": 8.793}, "sites": [["Sc", "18f", 0.0301, 0.2456, 0.6379], ["Po", "3a", 0, 0, 0], ["O", "18f", 0.0238, 0.195, 0.8787], ["O", "18f", 0.0234, 0.2153, 0.3939]], "relaxed_in": "r²SCAN", "starting_structure": "a guess, made by putting other elements into another crystal's structure, with its cell estimated from like compounds, by learned potentials and a fit to DFT's volumes"}, "ground_state": {"method": "r²SCAN", "program": "our DFT code", "energy_above_hull_meV_per_atom": 14, "magnetic_order": "none"}, "notes_on_the_results": {"notes": ["The remaining notes are on the crystal's structure and ground state.", "Spin–orbit coupling narrows the gap in r²SCAN little, if at all. In our tests on such compounds of Pb, Bi or Po, that gap was typically 20 to 30% narrower than HSE06's, which may itself be too wide."]}, "run_times": {"this_property": ["Our DFT code, r²SCAN single point with density of states (19 atoms, 5×5×5 k-mesh, 10×10×10 k-mesh for the density of states): 35 s on 16 vCPUs (Intel Xeon)."]}}